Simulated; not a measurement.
{"formula": "CoPt3Te8", "space_group": "C2/m", "property": "plasma frequency and Fermi velocity", "method": {"name": "r²SCAN+rVV10", "program": "The DFT code and BoltzTraP2 26.3.1", "known_error": "In our tests on 28 metals, its plasma frequencies missed the measured ones by 13% in the median and were mostly too high, most of all in the magnets Fe and FeSn, at 1.7 and 2.6 times the measured."}, "notes": ["BoltzTraP2 interpolated the bands from 1539 irreducible k-points. The sums over the Fermi surface are at 300 K, without spin–orbit coupling. The plasma frequency is Drude's, unscreened. All electrons are taken to have one mean free path λ, which isn't calculated. Correlations that make electrons heavier are left out."], "structure": {"cell": {"a": 10.661, "b": 7.97, "c": 8.733, "beta": 127.8}, "sites": [["Co", "2a", 0, 0, 0], ["Pt", "2b", 0, 0.5, 0], ["Pt", "4f", 0.25, 0.25, 0.5], ["Te", "4i", 0.2057, 0, 0.6659], ["Te", "4i", 0.2853, 0, 0.3204], ["Te", "8j", 0.045, 0.2395, 0.8414]], "relaxed_in": "r²SCAN+rVV10", "starting_structure": "a guess, made by putting other elements into another crystal's structure, and relaxing or resizing it with learned potentials"}, "values": {"plasma_frequency_eV": 3.44, "rms_fermi_velocity_1e5_m_per_s": 7.83, "resistivity_times_mean_free_path_1e-16_ohm_m2": 35.4, "lowest_plasma_frequency_eV": 2.93, "highest_plasma_frequency_eV": 3.69, "resistivity_times_mean_free_path_along_best_axis_1e-16_ohm_m2": 31.9, "resistivity_times_mean_free_path_along_worst_axis_1e-16_ohm_m2": 43.6}, "ground_state": {"method": "r²SCAN+rVV10", "program": "dft", "energy_above_hull_meV_per_atom": 0, "magnetic_order": "none"}, "notes_on_the_results": {"notes": ["The plasma frequency is 3.69 eV at 5° from the normal to the ab plane, 3.65 along b and 2.93 at 5° from a, with a root mean square of 3.44. On their own k-mesh, these sums have 0.18 states per eV and atom at the Fermi level.", "The resistivity times λ is 31.9 × 10⁻¹⁶ Ω m² at 8° from the normal to the ab plane, 32.9 along b and 43.6 at 8° from a, with a harmonic mean of 35.4."]}, "run_times": {"this_property": ["r²SCAN+rVV10 single point with band energies, 8 runs (12 atoms, 150 k-points): from 15 s (bands at 88 k-points) to 58 s (bands at 769 k-points) on 16 vCPUs (AMD EPYC), summing to 5.1 min.", "BoltzTraP2, band interpolation and Boltzmann transport, 4 runs (12 atoms, 6 bands): from 8 s (533 irreducible k-points) to 15 s (1,539 irreducible k-points) on 4 vCPUs (AMD EPYC), summing to 43 s.", "Together these used 84 vCPU-minutes."]}}